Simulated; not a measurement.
{"formula": "Ba3Pd20O40", "space_group": "Cm", "property": "Bader charges", "method": {"name": "r²SCAN, with Bader's analysis of the density", "program": "our DFT code", "known_error": "In our tests on over 100 crystals, our DFT code's and VASP's mean charges of an element differed by 0.01 e in the median, and by about 0.3 e at most, in perchlorates, where our DFT code's match a calculation with all the electrons."}, "notes": ["Sites are numbered by element in the order of the structure's list, and are given only where an element's atoms differ by 0.05 e or more.", "A Bader charge is not an oxidation state: in a salt it's usually smaller, and in an alloy it also counts how the atoms share the space.", "Our own script averages the atoms' charges, and gives any maximum of the density on a bond between two like atoms of a non-metal or metalloid to those atoms.", "Electrons between the atoms, as in an electride, count as an atom's unless the density has a maximum there.", "The remaining notes are on the crystal's structure and ground state.", "Without a U, r²SCAN can turn an insulating oxide or halide with moments into a metal.", "r²SCAN can give a metal moments that are too large, or that the real one lacks, and can choose the wrong order."], "values": {"mean_charges_e": {"Ba": 1.7, "Pd": 1.45, "O": -0.85}, "charges_of_unlike_sites_e": {"O1": -0.86, "O2": -0.88, "O3": -0.89, "O4": -0.84, "O5": -0.84, "O6": -0.9, "O7": -0.89, "O8": -0.87, "O9": -0.87, "O10": -0.8, "O11": -0.81, "O12": -0.83, "O13": -0.87, "O14": -0.89, "O15": -0.85, "O16": -0.88, "O17": -0.88, "O18": -0.85, "O19": -0.89, "O20": -0.86, "O21": -0.8, "O22": -0.83, "O23": -0.81, "O24": -0.87}, "mean_basin_volumes_Å3": {"Ba": 25.4, "Pd": 11.3, "O": 11.7}}, "structure": {"cell": {"a": 13.935, "b": 15.522, "c": 9.664, "beta": 131.65}, "sites": [["Ba", "2a", 0.0069, 0, 0.0069], ["Ba", "4b", 0.0039, 0.3676, 0.003], ["Pd", "2a", 0.1512, 0, 0.4783], ["Pd", "2a", 0.3453, 0, 0.1893], ["Pd", "2a", 0.667, 0, 0.824], ["Pd", "2a", 0.8628, 0, 0.5332], ["Pd", "4b", 0.1473, 0.2002, 0.4694], ["Pd", "4b", 0.1502, 0.4011, 0.4759], ["Pd", "4b", 0.1686, 0.1, 0.825], ["Pd", "4b", 0.1693, 0.3002, 0.8222], ["Pd", "4b", 0.3432, 0.2, 0.1904], ["Pd", "4b", 0.3441, 0.4001, 0.1888], ["Pd", "4b", 0.3623, 0.0995, 0.5346], ["Pd", "4b", 0.3659, 0.3011, 0.5403], ["O", "2a", 0.0514, 0, 0.7512], ["O", "2a", 0.3011, 0, 0.9418], ["O", "2a", 0.3471, 0, 0.663], ["O", "2a", 0.3816, 0, 0.4253], ["O", "2a", 0.6331, 0, 0.5892], ["O", "2a", 0.6659, 0, 0.3461], ["O", "2a", 0.7115, 0, 0.0728], ["O", "2a", 0.9618, 0, 0.2625], ["O", "4b", 0.0507, 0.3991, 0.7514], ["O", "4b", 0.053, 0.2004, 0.7516], ["O", "4b", 0.1385, 0.3004, 0.5908], ["O", "4b", 0.1487, 0.1007, 0.602], ["O", "4b", 0.1682, 0.0966, 0.3514], ["O", "4b", 0.1696, 0.3042, 0.3547], ["O", "4b", 0.2167, 0.0972, 0.0799], ["O", "4b", 0.2173, 0.301, 0.0786], ["O", "4b", 0.2957, 0.1994, 0.9363], ["O", "4b", 0.296, 0.4028, 0.9362], ["O", "4b", 0.3434, 0.1989, 0.6529], ["O", "4b", 0.3441, 0.4045, 0.6576], ["O", "4b", 0.3787, 0.2001, 0.4243], ["O", "4b", 0.3841, 0.4001, 0.4275], ["O", "4b", 0.4597, 0.2997, 0.261], ["O", "4b", 0.4615, 0.1008, 0.2604]], "relaxed_in": "r²SCAN", "starting_structure": "a guess, made by putting other elements into another crystal's structure, and relaxing or resizing it with learned potentials"}, "ground_state": {"method": "r²SCAN", "program": "our DFT code", "energy_above_hull_meV_per_atom": 1, "magnetic_order": "ferromagnetic"}, "notes_on_the_results": {"notes": ["The remaining notes are on the crystal's structure and ground state.", "The ground state's Fermi level lies about 0.4 eV above a gap of about 0.5 eV, with 6 electrons between them for every 63 atoms."]}, "run_times": {"this_property": ["Our DFT code, r²SCAN single point with Bader charges (63 atoms, 120 k-points, spin-polarised): 22 min on 16 vCPUs (Intel Xeon)."]}}